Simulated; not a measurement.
{"series": "Pairs of Al on a site of Hf with a defect on a site of O in polar Hf0.5Zr0.5O2 with its cations ordered, at the charge 0", "what_changes": "the partner", "about": "These values are gathered from the members' own records, and the series may have further members that aren't given here. A pair of members is compared in the methods that have both. The methods disagree on it if two put it in opposite orders, each by more than any stated margin, and it's otherwise too close to tell if one is within that margin. Signs are counted likewise. A percentage is null where the mean size is within the margin. Agreement between methods doesn't show that they're right.", "quantities": [{"quantity": "the relaxation volume, in Å³", "methods_and_checks": ["Plane-wave PAW DFT, from supercells' stresses, with each method on its own lattice. Against measurements, and as a share of their mean size, HSE06 missed the volumes of 12 dopants in Si, Ge, GaAs and diamond by 20% on average, the pressure shifts of 16 levels in Si, Ge, GaAs and InP by 19%, and the traceless dipoles of 6 defects in Si and diamond by 26%, with every clear sign right. Most of those levels' shifts are largely the band's own. No other host was checked, and so no oxide or nitride."], "members": [{"member": "C on a site of O", "HSE06": 4.5, "DD-r²SCAN": 4.5, "r²SCAN": 4.7}, {"member": "F on a site of O", "HSE06": -1.6, "DD-r²SCAN": -2.0, "r²SCAN": -1.7}, {"member": "a vacancy of O", "HSE06": -7.1, "DD-r²SCAN": -7.2, "r²SCAN": -7.1}], "agreement": {"margin": 0.7, "all methods": {"on_each_member's_sign": {"agree": 3, "disagree": 0}, "on_each_pair's_order": {"agree": 3, "disagree": 0}}, "DD-r²SCAN against HSE06": {"on_each_member's_sign": {"agree": 3, "disagree": 0}, "on_each_pair's_order": {"agree": 3, "disagree": 0}, "mean_difference": -0.167, "mean_absolute_difference_as_percent_of_the_mean_size": 3.8, "mean_absolute_difference_in_changes_between_members_as_percent_of_their_mean_size": 3.4}, "r²SCAN against HSE06": {"on_each_member's_sign": {"agree": 3, "disagree": 0}, "on_each_pair's_order": {"agree": 3, "disagree": 0}, "mean_difference": 0.0333, "mean_absolute_difference_as_percent_of_the_mean_size": 2.3, "mean_absolute_difference_in_changes_between_members_as_percent_of_their_mean_size": 2.6}}}]}